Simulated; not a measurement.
{"series": "Core-level shifts of As in β-Si₃N₄", "what_changes": "its site, its partner and the charge", "about": "These values are gathered from the members' own records, and the series may have further members that aren't given here. A pair of members is compared in the methods that have both. The methods disagree on it if two put it in opposite orders, each by more than any stated margin, and it's otherwise too close to tell if one is within that margin. Signs are counted likewise. A percentage is null where the mean size is within the margin. Agreement between methods doesn't show that they're right.", "quantities": [{"quantity": "its As 3d shift, against the line of As_Si(+1) in the same crystal, in eV", "methods_and_checks": ["Each is a ΔSCF shift in VASP, with a whole core hole, on r²SCAN's structure in a cell of 168 sites, and is positive for a higher binding energy. A small v is a vacancy. This method missed its lab check: r²SCAN's shifts of hosts' atoms were a mean 56% off those measured for the same bonds at surfaces, at interfaces and in films, mostly too large at charged defects and too small at neutral ones, and its shifts of guests were 89% off. That of Si–H in silicon had the wrong sign, and no metal's line was checked. This PAW file for As freezes the shallow 3d shell that holds the hole, which can put its shifts off, above all beside O or F. "], "members": [{"member": "As_N(+2)", "note": "The As has 1 N at 2.05 Å and 3 Si at 2.24 Å. The site of N that holds As is of kind 2 of 2, which has 3 Si at 1.73 Å in the perfect crystal.", "r²SCAN": -2.15, "HSE06": -2.04, "PBEsol": -1.95}, {"member": "As_N(0)", "note": "The As has 3 Si at 2.16 to 2.19 Å and 2 N at 2.78 to 2.79 Å. The site of N that holds As is of kind 1 of 2, which has 3 Si at 1.73 to 1.74 Å in the perfect crystal.", "r²SCAN": -5.11, "HSE06": -5.14, "PBEsol": -4.72}, {"member": "As_Si(-1)", "note": "The As has 3 N at 1.86 to 1.90 Å.", "r²SCAN": -2.72, "HSE06": -2.69, "PBEsol": -2.57}, {"member": "As_Si(-3)", "note": "The As has 2 N at 1.94 to 1.95 Å and 1 Si at 2.39 Å.", "r²SCAN": -6.04, "HSE06": -6.04, "PBEsol": -5.66}], "agreement": {"margin": 0.1, "all methods": {"on_each_member's_sign": {"agree": 4, "disagree": 0}, "on_each_pair's_order": {"agree": 6, "disagree": 0}}, "HSE06 against r²SCAN": {"on_each_member's_sign": {"agree": 4, "disagree": 0}, "on_each_pair's_order": {"agree": 6, "disagree": 0}, "mean_difference": 0.0275, "mean_absolute_difference_as_percent_of_the_mean_size": 1.1, "mean_absolute_difference_in_changes_between_members_as_percent_of_their_mean_size": 3.2}, "PBEsol against r²SCAN": {"on_each_member's_sign": {"agree": 4, "disagree": 0}, "on_each_pair's_order": {"agree": 6, "disagree": 0}, "mean_difference": 0.28, "mean_absolute_difference_as_percent_of_the_mean_size": 7.0, "mean_absolute_difference_in_changes_between_members_as_percent_of_their_mean_size": 6.4}}}]}